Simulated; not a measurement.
{"property": "how strain changes a point defect's energies", "host": "zinc-blende BAs", "formula": "BAs", "defect": "Cr on a site of B", "symbol": "Cr_B", "method": "Plane-wave PAW DFT, in a supercell of 256 sites with one k-point away from Γ, Gaussian smearing of 0.01 eV and no symmetry, at 0 K and without vibrations, dispersion or spin–orbit coupling. Each charge starts from its own lowest site, structure and spin, which a search of many sites, rebonded shapes and random moves had found in r²SCAN and HSE06, without strain. Other low shapes or spins were tried again here, and any that came lower was taken. HSE06 relaxed the atoms to 0.005 eV/Å without strain, and to 0.01 at each strain of the series. DD-r²SCAN and r²SCAN each moved the atoms again, without strain. Each method has its own lattice and elastic constants, and its cutoff's middle is 390 eV in HSE06, 570 eV in DD-r²SCAN and 570 eV in r²SCAN. DD-r²SCAN is a dielectric-dependent global hybrid on r²SCAN, whose 10.7% of exact exchange is the inverse of r²SCAN's optical permittivity. G₀W₀ gives only the slope of the host's gap, on r²SCAN's orbitals and lattice and among 6×6×6 k-points. Each relaxed cell was searched for lower electronic states, with an open shell's net spin held. A strained one starts from the unstrained structure and magnetic order, so another form may come lower under strain. Dipoles come from the stress less the perfect supercell's, averaged over the defect's own symmetry. Charged formation energies have Kumagai and Oba's correction, with r²SCAN's static permittivity and its slope in the strain. Their dipoles take the band edge's own slope, in place of the program's estimated offset.", "known_error": "Against measurements, and as a share of their mean size, HSE06 missed the volumes of 12 dopants in Si, Ge, GaAs and diamond by 20% on average, the pressure shifts of 16 levels in Si, Ge, GaAs and InP by 19%, and the traceless dipoles of 6 defects in Si and diamond by 26%, with every clear sign right. Most of those levels' shifts are largely the band's own. No other host was checked, and so no oxide or nitride.", "definitions": "Strain and stress are positive in tension. The conventional cell's a lies along x and its b in the plane of x and y, and tensors are listed as xx, yy, zz, yz, xz and xy. The elastic dipole is minus the formation energy's slope in the strain, with the atoms' chemical potentials fixed. The relaxation volume is that energy's slope in the pressure, where 1 Å³ is 6.24 meV/GPa. It's the crystal's change of volume at a fixed number of sites. An atom's listed neighbours are only its nearest, and may leave out bonds that are over about a tenth longer. A charged defect's values depend on where its electrons go, and have the Fermi level tied to the valence band's top unless they name the conduction band. Where a strain splits either edge, dipoles and slopes take its mean, while the series takes the highest valence state and the lowest conduction one. Under biaxial strain the crystal is a film on the named plane with a free face, and under uniaxial stress a bar along the named direction with free sides, both by linear elasticity. Slopes are for the printed orientation under each equivalent plane or direction. The series takes at each sign the one that lowers the energy most, as if the defect could turn. Each charge is oriented and turned by itself, so the difference of two charges' printed slopes needn't be a level's.", "notes": [], "host_crystal": {"space_group": "F-43m", "a_b_c_Å": {"HSE06": [4.771, 4.771, 4.771], "DD-r²SCAN": [4.773, 4.773, 4.773], "r²SCAN": [4.784, 4.784, 4.784]}, "volume_per_atom_Å3": {"HSE06": 13.58, "DD-r²SCAN": 13.59, "r²SCAN": 13.69}, "bulk_modulus_GPa": {"HSE06": 146, "DD-r²SCAN": 145, "r²SCAN": 141}, "elastic_constants_in_HSE06_GPa": {"C11": 296, "C12": 71, "C44": 160}, "band_gap_eV": {"HSE06": 1.82, "DD-r²SCAN": 1.87, "r²SCAN": 1.38}, "gap_under_pressure_meV_per_GPa": {"HSE06": -6.7, "DD-r²SCAN": -6.5, "r²SCAN": -7.1, "G₀W₀": -5.5}, "dipole_to_add_per_unit_charge_for_the_conduction_band_in_HSE06_eV": [-1.0, -1.0, -1.0, 0.0, 0.0, 0.0]}, "states": [{"charge": 1, "net_spin_μB": 2, "structure_in_HSE06": {"point_group_within_0.04_Å": "-43m", "in_words": "One Cr has 4 As at 2.32 Å, and lies on a site of B, which in the perfect crystal has 4 neighbours at a mean 2.07 Å. The largest moments, in μB, are 2.82 on Cr.", "nearest_atoms_Å": ["Cr 0.00 0.00 0.00", "As 1.34 1.34 1.34", "As 1.34 -1.34 -1.34", "As -1.34 1.34 -1.34", "As -1.34 -1.34 1.34"]}, "Bader_charges_and_volumes_in_HSE06": "Cr +0.88 e and 12.4 Å³; the perfect host's As -0.20 e and 18.5 Å³; the perfect host's B +0.20 e and 8.7 Å³", "elastic_dipole_eV": {"HSE06": [14.5, 14.5, 14.5, 0.0, 0.0, 0.0], "DD-r²SCAN": [14.3, 14.3, 14.3, 0.0, 0.0, 0.0], "r²SCAN": [13.7, 13.7, 13.7, 0.0, 0.0, 0.0]}, "relaxation_volume_Å3": {"HSE06": 15.9, "DD-r²SCAN": 15.8, "r²SCAN": 15.6}, "relaxation_volume_with_the_Fermi_level_at_the_conduction_band_Å3": {"HSE06": 14.9, "DD-r²SCAN": 14.8, "r²SCAN": 14.5}, "slopes_of_the_formation_energy": {"meV_per_%_of_biaxial_strain": {"(0 0 1), (0 1 0), (1 0 0)": {"HSE06": -220, "DD-r²SCAN": -221, "r²SCAN": -211}}, "meV_per_%_of_strain_under_uniaxial_stress": {"[1 1 0], [1 -1 0], [1 0 -1], [0 1 1], [0 1 -1], [1 0 1]": {"HSE06": -108, "DD-r²SCAN": -108, "r²SCAN": -104}}}}, {"charge": 0, "net_spin_μB": 3, "structure_in_HSE06": {"point_group_within_0.04_Å": "mm2", "in_words": "One Cr has 4 As at 2.29 to 2.34 Å, and lies 0.21 Å from a site of B, which in the perfect crystal has 4 neighbours at a mean 2.07 Å. The host's other largest moves are As by 0.35 Å and As by 0.35 Å. The largest moments, in μB, are 3.01 on Cr.", "nearest_atoms_Å": ["Cr 0.00 0.00 0.00", "As 1.43 1.43 1.09", "As -1.43 -1.43 1.09", "As 1.27 -1.27 -1.50", "As -1.27 1.27 -1.50"]}, "Bader_charges_and_volumes_in_HSE06": "Cr +0.91 e and 12.2 Å³", "elastic_dipole_eV": {"HSE06": [16.5, 16.5, 10.8, 0.0, 0.0, 6.8], "DD-r²SCAN": [16.4, 16.4, 10.7, 0.0, 0.0, 6.7], "r²SCAN": [15.7, 15.7, 10.4, 0.0, 0.0, 6.3]}, "relaxation_volume_Å3": {"HSE06": 16.0, "DD-r²SCAN": 16.0, "r²SCAN": 15.8}, "slopes_of_the_formation_energy": {"meV_per_%_of_biaxial_strain": {"(0 0 1)": {"HSE06": -278, "DD-r²SCAN": -278, "r²SCAN": -265}, "(0 1 0), (1 0 0)": {"HSE06": -194, "DD-r²SCAN": -196, "r²SCAN": -188}}, "meV_per_%_of_strain_under_uniaxial_stress": {"[1 1 0]": {"HSE06": -205, "DD-r²SCAN": -205, "r²SCAN": -194}, "[1 -1 0]": {"HSE06": -67, "DD-r²SCAN": -69, "r²SCAN": -67}, "[1 0 -1], [0 1 1], [0 1 -1], [1 0 1]": {"HSE06": -95, "DD-r²SCAN": -96, "r²SCAN": -93}}}}, {"charge": -1, "net_spin_μB": 4, "structure_in_HSE06": {"point_group_within_0.04_Å": "3m", "in_words": "One Cr has 4 As at 2.31 to 2.35 Å, and lies 0.19 Å from a site of B, which in the perfect crystal has 4 neighbours at a mean 2.07 Å. The host's other largest moves are As by 0.30 Å, As by 0.30 Å and As by 0.30 Å. The largest moments, in μB, are 3.40 on Cr.", "nearest_atoms_Å": ["Cr 0.00 0.00 0.00", "As 1.52 -1.23 -1.23", "As -1.23 1.52 -1.23", "As -1.23 -1.23 1.52", "As 1.36 1.36 1.36"]}, "Bader_charges_and_volumes_in_HSE06": "Cr +0.83 e and 12.7 Å³", "elastic_dipole_eV": {"HSE06": [15.5, 15.5, 15.5, -3.8, -3.8, -3.8], "DD-r²SCAN": [15.3, 15.3, 15.3, -3.8, -3.8, -3.8], "r²SCAN": [14.5, 14.5, 14.5, -3.7, -3.7, -3.7]}, "relaxation_volume_Å3": {"HSE06": 17.0, "DD-r²SCAN": 17.0, "r²SCAN": 16.6}, "relaxation_volume_with_the_Fermi_level_at_the_conduction_band_Å3": {"HSE06": 18.1, "DD-r²SCAN": 18.0, "r²SCAN": 17.7}, "slopes_of_the_formation_energy": {"meV_per_%_of_biaxial_strain": {"(0 0 1), (0 1 0), (1 0 0)": {"HSE06": -235, "DD-r²SCAN": -236, "r²SCAN": -224}}, "meV_per_%_of_strain_under_uniaxial_stress": {"[1 1 0], [0 1 1], [1 0 1]": {"HSE06": -77, "DD-r²SCAN": -77, "r²SCAN": -73}, "[1 -1 0], [1 0 -1], [0 1 -1]": {"HSE06": -154, "DD-r²SCAN": -155, "r²SCAN": -148}}}}], "levels": [{"transition": "(+1/0)", "above_the_valence_band_eV": {"HSE06": 0.3, "DD-r²SCAN": 0.38, "r²SCAN": 0.29}, "growth_of_its_distance_from_the_valence_band_meV_per_GPa": {"HSE06": 1, "DD-r²SCAN": 1, "r²SCAN": 1}, "growth_of_its_distance_from_the_conduction_band_meV_per_GPa": {"HSE06": -7, "DD-r²SCAN": -8, "r²SCAN": -8}}, {"transition": "(0/-1)", "above_the_valence_band_eV": {"HSE06": 1.13, "DD-r²SCAN": 1.2, "r²SCAN": 1.04}, "growth_of_its_distance_from_the_valence_band_meV_per_GPa": {"HSE06": 6, "DD-r²SCAN": 6, "r²SCAN": 5}, "growth_of_its_distance_from_the_conduction_band_meV_per_GPa": {"HSE06": -13, "DD-r²SCAN": -12, "r²SCAN": -12}}], "agreement_of_the_methods": "Each of the defect's volumes and slopes has 3 methods. Of the 18 that aren't close to zero, they agree on every sign, and their range is a median 4% of the largest size. They agree on the order of the charges' volumes.", "series_in_HSE06": {"hydrostatic_pressure": {"volume_change_%": [-1.5, 0.0, 1.5], "pressure_GPa": [2.26, 0.0, -2.11], "band_gap_eV": [1.804, 1.819, 1.834], "charge_+1": {"change_in_formation_energy_meV": [220, 0, -214], "the_same_at_the_conduction_band_meV": [204, 0, -200], "mean_distance_from_Cr_to_its_4_nearest_As_Å": [2.306, 2.316, 2.326]}, "charge_0": {"change_in_formation_energy_meV": [220, 0, -216], "mean_distance_from_Cr_to_its_4_nearest_As_Å": [2.307, 2.317, 2.327]}, "charge_-1": {"change_in_formation_energy_meV": [234, 0, -230], "mean_distance_from_Cr_to_its_4_nearest_As_Å": [2.311, 2.321, 2.332]}, "(+1/0)_above_the_valence_band_eV": [0.298, 0.297, 0.295], "(0/-1)_above_the_valence_band_eV": [1.142, 1.129, 1.115]}, "biaxial_strain_on_(0 0 1)_unless_another_is_named": {"strain_%": [-2.0, -1.0, 0.0, 1.0, 2.0], "stress_GPa": [-7.17, -3.45, 0.0, 3.2, 6.18], "volume_change_per_unit_strain": 1.52, "band_gap_eV": [1.547, 1.685, 1.819, 1.603, 1.396], "rise_of_the_valence_top_beyond_its_mean_slope_meV": [111, 53, 0, 99, 195], "what_spin–orbit_coupling_would_add_to_that_rise_meV": [-2, -1, 0, -33, -47], "charge_+1": {"change_in_formation_energy_meV": [528, 268, 0, -125, -262], "the_same_at_the_conduction_band_meV": [256, 134, 0, -342, -686], "mean_distance_from_Cr_to_its_4_nearest_As_Å": [2.295, 2.305, 2.316, 2.327, 2.338]}, "charge_0": {"plane": ["(0 1 0)", "(0 1 0)", null, "(0 0 1)", "(0 0 1)"], "change_in_formation_energy_meV": [312, 174, 0, -279, -561], "mean_distance_from_Cr_to_its_4_nearest_As_Å": [2.296, 2.306, 2.317, 2.327, 2.338]}, "charge_-1": {"change_in_formation_energy_meV": [307, 168, 0, -382, -807], "mean_distance_from_Cr_to_its_4_nearest_As_Å": [2.301, 2.311, 2.321, 2.331, 2.341]}, "(+1/0)_above_the_valence_band_eV": [0.081, 0.203, 0.297, 0.143, -0.001], "notes": ["At +2%, (+1/0) lies in the valence band, so the charge +1 isn't stable in the gap there, though the supercell holds it."], "(0/-1)_above_the_valence_band_eV": [1.124, 1.123, 1.129, 1.026, 0.883]}, "uniaxial_stress_along_[1 1 0]_unless_another_is_named": {"strain_%": [-1.0, 0.0, 1.0], "stress_GPa": [-3.36, 0.0, 3.17], "volume_change_per_unit_strain": 0.75, "band_gap_eV": [1.709, 1.819, 1.705], "rise_of_the_valence_top_beyond_its_mean_slope_meV": [70, 0, 48], "what_spin–orbit_coupling_would_add_to_that_rise_meV": [-26, 0, -14], "charge_+1": {"change_in_formation_energy_meV": [174, 0, -65], "the_same_at_the_conduction_band_meV": [63, 0, -179], "mean_distance_from_Cr_to_its_4_nearest_As_Å": [2.311, 2.316, 2.321]}, "charge_0": {"direction": ["[1 -1 0]", null, "[1 1 0]"], "change_in_formation_energy_meV": [62, 0, -206], "mean_distance_from_Cr_to_its_4_nearest_As_Å": [2.312, 2.317, 2.322]}, "charge_-1": {"direction": ["[1 1 0]", null, "[1 -1 0]"], "change_in_formation_energy_meV": [-5, 0, -205], "mean_distance_from_Cr_to_its_4_nearest_As_Å": [2.316, 2.321, 2.327]}, "(+1/0)_above_the_valence_band_eV": [0.185, 0.297, 0.156], "(0/-1)_above_the_valence_band_eV": [1.062, 1.129, 1.129]}}, "run_times": ["r²SCAN relaxation and search for lower states of the perfect supercell, in the DFT code (256 atoms): 246 s on 32 vCPUs (AMD EPYC).", "r²SCAN relaxation, in the DFT code, 2 runs (256 atoms): 470 to 688 s each on 16 vCPUs (AMD EPYC 9755, Intel Xeon).", "HSE06 relaxation and search for lower states of the perfect supercell, in the DFT code (256 atoms): 41 s on one H200.", "HSE06 relaxation and search for lower states, in the DFT code, 3 runs (256 atoms): 55 to 65 s each on one H100.", "HSE06 relaxations and searches for lower states under strain of the perfect supercell, in the DFT code, 4 runs (256 atoms): 72 to 138 s each on one H200.", "HSE06 relaxations and searches for lower states under strain, in the DFT code, 3 runs (256 atoms): 361 to 459 s each on one H100.", "HSE06 relaxations and searches for lower states under strain of the perfect supercell, in the DFT code (256 atoms): 144 s on one H100.", "DD-r²SCAN relaxation and search for lower states of the perfect supercell, in the DFT code (256 atoms): 87 s on one H200.", "DD-r²SCAN relaxation and search for lower states, in the DFT code, 3 runs (256 atoms): 96 to 125 s each on one H100.", "r²SCAN relaxation and search for lower states, in the DFT code, 3 runs (256 atoms): 295 to 760 s each on 32 vCPUs (AMD EPYC, Intel Xeon)."]}